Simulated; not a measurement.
{"formula": "ScSiTe3", "space_group": "P-31m", "property": "Seebeck coefficient against doping and temperature", "of": {"carriers": "electrons"}, "method": {"name": "Boltzmann equation at a constant relaxation time, on HSE06's bands with spin–orbit coupling, as our own script fitted them to its levels and r²SCAN's", "program": "The DFT code and BoltzTraP2 26.3.1", "known_error": "In our tests on 16 doped crystals with gaps under 1 eV in r²SCAN, it missed 66 measured coefficients by 20 μV/K in the median, and nine in ten by under 70."}, "notes": ["BoltzTraP2 interpolated the bands from 332 k-points that symmetry leaves distinct, and misses further points near the edges by about 1 meV.", "Each mass is that of one parabolic band with as many electrons and the same conductivity or Seebeck coefficient. Those are of the electrons alone, and count the undoped crystal's own among them.", "While one sign of carrier conducts, the coefficient depends on how the relaxation time changes with energy, and not on its length. The second set of values has scattering in proportion to the density of states, which in doped crystals missed measurements by more, nearly always falling short, and sometimes had the wrong sign.", "The highest power factor is sought among the dopings of 10¹⁷ to 10²¹ per cm³ that give the coefficient the carriers' own sign, and leave the Fermi level within 0.5 eV of the gap.", "Doping only moves the Fermi level in the static crystal's bands, which is crude at 10²¹ per cm³. Phonon drag and polarons are left out, and whether the crystal can be so doped or so heated isn't calculated.", "The remaining notes are on the crystal's structure and ground state.", "Without spin–orbit coupling, a narrow gap in r²SCAN+rVV10 of a compound of Sb, Te, Hg or Tl can be too wide as well as too narrow.", "With spin–orbit coupling a gap in r²SCAN+rVV10 is usually too narrow, so it needn't be nearer the real one than the gap without."], "caution": "Some of these results are doubtful; see the notes after them.", "structure": {"cell": {"a": 7.023, "c": 7.161}, "sites": [["Sc", "2c", "1/3", "2/3", 0], ["Si", "2e", 0, 0, 0.1596], ["Te", "6k", 0.3433, 0, 0.2591]], "relaxed_in": "r²SCAN+rVV10", "starting_structure": "a guess, made by putting other elements into another crystal's structure, and relaxing or resizing it with learned potentials"}, "values": {"net_doping_per_cm3": [1e+18, 1e+19, 1e+20, 1e+21], "seebeck_coefficient_microvolt_per_K": {"300 K": [-531, -335, -159, -44], "600 K": [-628, -431, -239, -81], "900 K": [-537, -478, -284, -105]}, "seebeck_coefficient_with_scattering_by_density_of_states_microvolt_per_K": {"300 K": [-457, -263, -101, -15], "600 K": [-564, -367, -182, -63], "900 K": [-337, -428, -242, -101]}, "seebeck_coefficient_by_axis_microvolt_per_K": {"a": {"300 K": [-533, -337, -161, -45], "600 K": [-630, -433, -240, -81], "900 K": [-553, -480, -286, -106]}, "c": {"300 K": [-479, -283, -99, -5], "600 K": [-552, -355, -160, -1], "900 K": [53, -383, -199, -10]}}, "conductivity_over_relaxation_time_1e18_per_ohm_m_s": {"300 K": [0.05, 0.5, 4.7, 34], "600 K": [0.043, 0.42, 4.1, 32], "900 K": [0.044, 0.38, 3.7, 30]}, "conductivity_over_relaxation_time_by_axis_1e18_per_ohm_m_s": {"a": {"300 K": [0.072, 0.72, 6.8, 50], "600 K": [0.062, 0.62, 6.0, 48], "900 K": [0.065, 0.55, 5.4, 45]}, "c": {"300 K": [0.006, 0.058, 0.41, 0.72], "600 K": [0.003, 0.03, 0.24, 0.67], "900 K": [0.0035, 0.018, 0.16, 0.58]}}, "undoped_seebeck_coefficient_microvolt_per_K": {"600 K": 139, "900 K": 83}, "undoped_seebeck_coefficient_with_scattering_by_density_of_states_microvolt_per_K": {"600 K": 547, "900 K": 338}, "undoped_seebeck_coefficient_by_axis_microvolt_per_K": {"a": {"600 K": 100, "900 K": 33}, "c": {"600 K": 732, "900 K": 656}}, "undoped_conductivity_over_relaxation_time_1e18_per_ohm_m_s": {"600 K": 0.00061, "900 K": 0.026}, "undoped_conductivity_over_relaxation_time_by_axis_1e18_per_ohm_m_s": {"a": {"600 K": 0.00086, "900 K": 0.035}, "c": {"600 K": 0.00012, "900 K": 0.0061}}, "undoped_carriers_of_each_sign_per_cm3": {"600 K": 5900000000000000.0, "900 K": 2.9e+17}, "fermi_level_above_the_conduction_band_bottom_eV": {"300 K": [-0.09, -0.03, 0.05, 0.22], "600 K": [-0.25, -0.13, 0.0, 0.21], "900 K": [-0.42, -0.25, -0.06, 0.19]}, "conductivity_mass_in_electron_masses": {"300 K": [0.56, 0.57, 0.6, 0.83], "600 K": [0.66, 0.66, 0.69, 0.87], "900 K": [0.75, 0.75, 0.77, 0.92]}, "seebeck_mass_in_electron_masses": {"300 K": [1.3, 1.3, 1.4, 1.5], "600 K": [1.4, 1.4, 1.4, 1.4], "900 K": [1.4, 1.4, 1.4, 1.3]}, "highest_power_factor_over_relaxation_time_1e10_W_per_m_K2_s": {"300 K": 12, "600 K": 28, "900 K": 41}, "doping_at_that_power_factor_per_cm3": {"300 K": 1e+20, "600 K": 3e+20, "900 K": 4e+20}, "seebeck_coefficient_at_that_power_factor_microvolt_per_K": {"300 K": -134, "600 K": -155, "900 K": -168}, "gap_of_these_bands_eV": 0.97}, "ground_state": {"method": "r²SCAN+rVV10", "program": "dft", "energy_above_hull_meV_per_atom": 0, "magnetic_order": "none"}, "notes_on_the_results": {"notes": ["The bands are r²SCAN's, corrected by a fit to HSE06's own levels at 37 k-points. Near the edges the fit misses a point that is left out of it by about 2 meV, on average.", "The bands have a gap of 0.97 eV, against a gap of 0.60 eV in r²SCAN with spin–orbit coupling.", "Within 0.3 eV of their bottom, the conduction bands have minima at a point near k = (0.67, −0.33, 0.07) (2 valleys). Here k is in the reciprocal axes of the conventional cell. Valleys with a barrier of under 15 meV between them count as one.", "The undoped crystal's own electrons and holes change the coefficient by 10 μV/K or more up to 10¹⁸ per cm³ at 900 K, and the second set's often at heavier doping and lower temperature too. Those values hang on the gap, and on giving electrons and holes the same relaxation time.", "The undoped values hang on the gap, and the coefficient above all on the assumption that electrons and holes have the same relaxation time. At 600 K they hold only for a perfect crystal, since a real one's defects can outnumber so few carriers. At 300 K the gap is too wide for the sums to give them.", "The values without an axis are for grains of all orientations side by side. It can conduct under 5% as well along c as it does at best, so the coefficient there is of little use, and a few carriers of the other sign can set it."]}, "run_times": {"this_property": ["r²SCAN single point, 2 runs (10 atoms): 10 s (150 k-points) and 14 s (4×4×4 k-mesh) on 4 vCPUs.", "r²SCAN single point with band energies (10 atoms, 81 k-points, bands at 66 k-points): 8 s on 16 vCPUs (AMD EPYC).", "r²SCAN single point with band energies, 3 runs (10 atoms, 81 k-points): from 14 s (bands at 12 k-points) to 22 s (bands at 35 k-points) on 4 vCPUs, summing to 51 s.", "r²SCAN+SOC single point with band energies, 8 runs (10 atoms, 4×4×4 k-mesh): from 9 s (bands at 4 k-points) to 36 s (bands at 87 k-points) on 16 vCPUs (AMD EPYC), summing to 3.1 min.", "Gaussian-process model of a hybrid's correction to the bands, 3 runs: 1 s each on 4 vCPUs (AMD EPYC), summing to 3 s.", "HSE06+SOC single point with band energies, 3 runs (10 atoms, 3×3×3 k-mesh, light settings): from 84 s (bands at 9 k-points) to 93 s (bands at 12 k-points) on 32 vCPUs (AMD EPYC), summing to 4.4 min.", "BoltzTraP2, band interpolation and Boltzmann transport (10 atoms, 7 bands, 332 irreducible k-points): 2 s on 4 vCPUs (AMD EPYC).", "BoltzTraP2, band interpolation and search for valleys (10 atoms, 7 bands, 332 irreducible k-points): 2 s on 4 vCPUs (AMD EPYC).", "Together these used 3.3 vCPU-hours."]}}